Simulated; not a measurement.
{"series": "Adsorption of compounds of Al on amorphous Si₃N₄ with 4.3 F and 4.3 NH per nm²", "what_changes": "the ligands", "about": "These values are gathered from the members' own records, and the series may have further members that aren't given here. A pair of members is compared in the methods that have both. The methods disagree on it if two put it in opposite orders, each by more than any stated margin, and it's otherwise too close to tell if one is within that margin. Signs are counted likewise. A percentage is null where the mean size is within the margin. Agreement between methods doesn't show that they're right.", "quantities": [{"quantity": "adsorption energy, in eV", "methods_and_checks": ["Plane-wave PAW DFT, with one adsorbate in a periodic slab's cell. A learned potential proposed the poses, r²SCAN+rVV10 relaxed the best, and the other functionals took its lowest structure, which they relaxed again on metals and left as it was elsewhere, so another form may be lower in them. Each value is for the lowest structure found in which the adsorbate stays whole, counted from the clean slab and the free adsorbate, and is negative for binding. A member that reacted in every start, or in effect in its lowest structure, is missing. Reactions weren't searched for and no barrier was calculated, so a member with no remark on a lower product may be only metastable too. Members can also differ in their cell, as each one's coverage shows, and unlike surfaces in their slab's thickness and in how fully they're ended."], "members": [{"member": "AlCl3", "note": "0.9 per nm²; Al bonded to the surface's N at 1.96 Å, hydrogen-bonded; counted from a metastable form of the clean slab; counted from the monomer, though its vapour can be largely dimers; its class is unchecked against measurements", "r²SCAN+rVV10": -1.75, "rev-vdW-DF2": -1.55, "RPBE-D3": -1.56, "HSE06-D3": -1.89, "ωB97M-V": -1.77}, {"member": "AlMe2Cl", "note": "0.9 per nm²; Al bonded to the surface's N at 2.03 Å, hydrogen-bonded; counted from a metastable form of the clean slab; counted from the monomer, though its vapour can be largely dimers; its class is unchecked against measurements", "r²SCAN+rVV10": -1.32, "rev-vdW-DF2": -1.15, "RPBE-D3": -1.15, "HSE06-D3": -1.43, "ωB97M-V": -1.32}, {"member": "AlMe3", "note": "0.9 per nm²; Al bonded to the surface's N at 2.09 Å; counted from a metastable form of the clean slab; counted from the monomer, though its vapour can be largely dimers; its class is unchecked against measurements", "r²SCAN+rVV10": -1.07, "rev-vdW-DF2": -0.92, "RPBE-D3": -0.93, "HSE06-D3": -1.17, "ωB97M-V": -1.08}], "agreement": {"margin": 0.05, "all methods": {"on_each_member's_sign": {"agree": 3, "disagree": 0}, "on_each_pair's_order": {"agree": 3, "disagree": 0}}, "rev-vdW-DF2 against r²SCAN+rVV10": {"on_each_member's_sign": {"agree": 3, "disagree": 0}, "on_each_pair's_order": {"agree": 3, "disagree": 0}, "mean_difference": 0.173, "mean_absolute_difference_as_percent_of_the_mean_size": 12.6, "mean_absolute_difference_in_changes_between_members_as_percent_of_their_mean_size": 7.4}, "RPBE-D3 against r²SCAN+rVV10": {"on_each_member's_sign": {"agree": 3, "disagree": 0}, "on_each_pair's_order": {"agree": 3, "disagree": 0}, "mean_difference": 0.167, "mean_absolute_difference_as_percent_of_the_mean_size": 12.1, "mean_absolute_difference_in_changes_between_members_as_percent_of_their_mean_size": 7.4}, "HSE06-D3 against r²SCAN+rVV10": {"on_each_member's_sign": {"agree": 3, "disagree": 0}, "on_each_pair's_order": {"agree": 3, "disagree": 0}, "mean_difference": -0.117, "mean_absolute_difference_as_percent_of_the_mean_size": 8.5, "mean_absolute_difference_in_changes_between_members_as_percent_of_their_mean_size": 5.9}, "ωB97M-V against r²SCAN+rVV10": {"on_each_member's_sign": {"agree": 3, "disagree": 0}, "on_each_pair's_order": {"agree": 3, "disagree": 0}, "mean_difference": -0.01, "mean_absolute_difference_as_percent_of_the_mean_size": 0.7, "mean_absolute_difference_in_changes_between_members_as_percent_of_their_mean_size": 2.9}}}]}